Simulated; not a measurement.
{"formula": "AgRh2F12", "space_group": "P-1", "property": "plasma frequency and Fermi velocity", "method": {"name": "r²SCAN+rVV10", "program": "The DFT code and BoltzTraP2 26.3.1", "known_error": "In our tests on 28 metals, its plasma frequencies missed the measured ones by 13% in the median and were mostly too high, most of all in the magnets Fe and FeSn, at 1.7 and 2.6 times the measured."}, "notes": ["BoltzTraP2 interpolated the bands from 1531 irreducible k-points. The sums over the Fermi surface are at 300 K, without spin–orbit coupling. The plasma frequency is Drude's, unscreened. All electrons are taken to have one mean free path λ, which isn't calculated. Correlations that make electrons heavier are left out.", "These are the figures of the magnetic order that is given, and can change much with that order.", "The remaining notes are on the crystal's structure and ground state.", "Without a U, r²SCAN+rVV10 can turn an insulating oxide or halide with moments into a metal.", "r²SCAN+rVV10 can give a metal moments that are too large, or that the real one lacks, and can choose the wrong order."], "caution": "Some of these results are doubtful; see the notes after them.", "structure": {"cell": {"a": 4.954, "b": 5.535, "c": 8.475, "alpha": 75.91, "beta": 90.57, "gamma": 61.66}, "sites": [["Ag", "1a", 0, 0, 0], ["Rh", "2i", 0.25, 0.5137, 0.7363], ["F", "2i", 0.1741, 0.2596, 0.2906], ["F", "2i", 0.2126, 0.2773, 0.6296], ["F", "2i", 0.2419, 0.2822, 0.9366], ["F", "2i", 0.2824, 0.7433, 0.5533], ["F", "2i", 0.3083, 0.7359, 0.8617], ["F", "2i", 0.3075, 0.734, 0.2278]], "relaxed_in": "r²SCAN+rVV10", "starting_structure": "a guess, made by putting other elements into another crystal's structure, and relaxing or resizing it with learned potentials"}, "values": {"plasma_frequency_eV": 0.36, "rms_fermi_velocity_1e5_m_per_s": 0.74, "resistivity_times_mean_free_path_1e-16_ohm_m2": 313, "lowest_plasma_frequency_eV": 0.2, "highest_plasma_frequency_eV": 0.53, "resistivity_times_mean_free_path_along_best_axis_1e-16_ohm_m2": 158, "resistivity_times_mean_free_path_along_worst_axis_1e-16_ohm_m2": 764, "spin_polarisation_of_current_percent": -100}, "ground_state": {"method": "r²SCAN+rVV10", "program": "dft", "energy_above_hull_meV_per_atom": 0, "magnetic_order": "ferromagnetic", "kind_of_order_is_decided_in_this_method": false}, "notes_on_the_results": {"notes": ["The plasma frequency is 0.53 eV at 3° from [1−10], 0.26 at 21° from [110] and 0.20 at 18° from the normal to the ab plane, with a root mean square of 0.36.", "The resistivity times λ is 158 × 10⁻¹⁶ Ω m² at 4° from [1−10], 511 at 24° from [111] and 764 at 5° from [01−1], with a harmonic mean of 313.", "The mean plasma frequency is 0.00 eV for the majority spin and 0.36 eV for the minority spin, which add in squares. In these sums the two spins have 0.00 and 0.12 states per eV and atom. With one relaxation time, the current's spin polarisation is 100%, in favour of the minority spin.", "In this method it has few carriers, whose number rests on a slight overlap of the bands, so these figures are only rough.", "The remaining notes are on the crystal's structure and ground state.", "The magnetic order is undecided, since the lowest states are too close to rank with confidence.", "The ground state leaves out spin–orbit coupling, which is strong on Rh, and can change or remove the moments, and with them the order and any gap."]}, "run_times": {"this_property": ["r²SCAN+rVV10 single point with band energies, 7 runs (15 atoms, 540 k-points, spin-polarised): from 57 s to 79 s (both of those: bands at 510 k-points) on 16 vCPUs (AMD EPYC), summing to 7.9 min.", "BoltzTraP2, band interpolation and Boltzmann transport, 3 runs (15 atoms, 7 bands): from 4 s (217 irreducible k-points) to 10 s (1,531 irreducible k-points) on 4 vCPUs (AMD EPYC), summing to 19 s.", "Together these used 2.1 vCPU-hours."]}}